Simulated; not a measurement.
{"material": "Imma BaAg₂(011) on I-42d SiO₂(100)", "family": "metals on semiconductors and insulators", "design": {"substrate": "SiO2 I-42d", "film": "BaAg2", "fit": 1}, "method": "One abrupt interface between two stoichiometric slabs in vacuum, at 0 K, with the film strained to the substrate. Indices are on the axes of each space group's standard setting. Each crystal was relaxed beforehand in r²SCAN+rVV10 in VASP. The learned potential PET-MAD ranked its faces and endings, and with D3 chose the arrangement, and but for magnetic metals and some other magnets set the film's thinning and inner displacements and each slab's far face, which DFT holds as they are. r²SCAN+rVV10 in our DFT code (PAW, 480 eV, dipole correction) relaxed up to 6 Å on each side of the interface, and the same atoms of each slab alone, for up to three pairs of endings. The values are those of the pair with the highest work of separation less the cost of its two cuts, which is the potential's less what the bare slabs gain in DFT. That pair's bare substrate is then looked up in a table, made once beforehand, of the slabs that this library's calculations relaxed for the same cut of that face. The lowest in the same cell and on the same k-mesh is taken, unless one on another mesh, or in a smaller cell that tiles this one, is clearly lower. Any with more paired anions is passed over. The table's slab is run as it stands, in this cell and on this k-mesh, and here it's 1.07 J/m² lower than the search's own. So the work of separation, the substrate's bare levels and the dipole are that slab's. The bare film is the search's own, and may not be its lowest. The field that carries the joined cell's band edges to the interface is still fitted with the search's own slab. Band edges are those of the unstrained bulk crystals in HSE06, plus any spin–orbit shift, lined up by the atoms' potentials in each slab's middle, and followed to the interface along any field there.", "check_against_measurements": {"summary": "The barriers were compared with published measurements on 249 pairs, whatever face was measured and with a pair's two barriers related by its measured gap, and were 0.45 eV off for electrons and 0.53 for holes (root mean square), with the largest misses on wide gaps. Their differences between two substrates under one metal beat predicting none, though for electrons only narrowly without the gaps of over 5 eV, but those between two metals on one substrate didn't: they were 0.44 eV off against 0.38, though 70% of those measured at 0.2 eV or more had the right sign. The works were compared with those of 62 pairs, mostly from liquid drops on ceramics or glass and then raised by 28% (the median by which the solid metals' calculated surface energies exceed their liquids' measured surface tensions), and were 0.76 J/m² too high on average, most of all on nitrides, SiC and diamond, and their differences were worse than predicting none (1.04 against 0.54 J/m²). The dipole is unchecked. Where two metals' barriers were calculated to differ by 0.65 eV or more, the measured difference was typically a third of that, so a ranking of metals is the calculation's, and may not hold in real contacts. The 25 electron barriers that were calculated at 0.6 eV or less, with 1.5 eV or more for holes, were 0.5 eV too low on average. About a fifth of the library was added after this comparison: most of its magnets, ordered alloys and semimetals, every crystal of over 24 atoms, and those with Pr, Nd or a noble gas. Eleven electron barriers with those metals, seven of them Cr's, were then 0.77 eV off, or 0.43 without Cr on BN, which was 2.2 eV too low. Three more were stopped unfinished.", "properties": {"electron barrier": {"bar": "missed, with an error in a change of substrate of 0.63 eV, against a bar of 0.40 and 1.31 for predicting no change", "least_change_taken_as_resolved": "0.65 eV"}, "hole barrier": {"bar": "missed, with an error in a change of substrate of 0.80 eV, against a bar of 0.40 and 1.71 for predicting no change", "least_change_taken_as_resolved": "0.8 eV"}}, "failed": {"a barrier's change between two metals on one substrate": "an error of 0.44 eV, against a bar of 0.40 and 0.38 for predicting no change", "work of separation": "an error in a change of 1.04 J/m², against a bar of 0.45 and 0.54 for predicting no change"}}, "known_limit": "Against measurements of liquid metals on crystals with a gap, this method's works of separation did worse than predicting no change. They are those of ideal, clean faces, and can be many times the measured ones, above all on diamond, SiC and nitrides. Our DFT code often warns that a k-mesh, which is shifted off Γ, lacks the crystal's symmetry. For 107 bulk crystals with that warning, the HSE06 gaps were within 0.1 eV of VASP's. Its effect on the slabs is untested.", "warnings": ["Nothing tests how far the two crystals would react in time, or whether this interface could be grown. Other faces, endings or oxygen contents can give very different values."], "caution": "Some of these results are doubtful; see the notes after them.", "substrate": {"formula": "SiO2", "space_group": "I-42d", "lattice_lengths_A": [4.886, 4.886, 7.298], "face": "(100)", "cells_in_the_ending": 1, "outer_planes_before_relaxing": "O, O at 0.7 Å, Si₂ at 1.2 Å, O at 1.7 Å (the cut goes through a plane of O₂, and leaves it partly filled, with O)", "on_the_relaxed_bare_face": "each element's outermost atom lies at a depth of 0.0 Å for O and 1.0 Å for Si", "hse06_gap_eV": 7.83, "r2scan_rvv10_gap_without_spin_orbit_coupling_eV": 6.53, "spin_orbit_coupling_included": false, "bare_ionisation_energy_eV": 9.79, "bare_electron_affinity_eV": 1.96}, "film": {"formula": "BaAg2", "space_group": "Imma", "lattice_lengths_A": [4.95, 7.989, 8.359], "face": "(011)", "cells_in_the_ending": 1, "outer_planes_before_relaxing": "BaAg, Ag at 1.1 Å, Ag at 2.3 Å", "on_the_relaxed_bare_face": "each element's outermost atom lies at a depth of 0.0 Å for Ba and 0.5 Å for Ag", "note": "The lattice lengths are the unstrained crystal's, and the bare levels the strained film's.", "bare_work_function_eV": 2.27}, "fit": "5 cells of BaAg₂(011) on 4 of SiO₂(100), with [31-1] along [010], in 142.6 Å² and 252 atoms; the film is strained by +4.5% and −4.7% in the plane and +0.4% along its normal", "values": {"electron_barrier_eV": 2.06, "hole_barrier_eV": 5.77, "work_of_separation_J_per_m2": 1.24, "shortest_distance_across_A": 2.47, "interface_dipole_eV": -1.75}, "standard_errors": {}, "definitions": {"electron_barrier_eV": "The substrate's conduction edge less the Fermi level.", "hole_barrier_eV": "The Fermi level less the substrate's valence edge.", "work_of_separation_J_per_m2": "The energy to part the interface into two relaxed slabs, with the film still strained.", "shortest_distance_across_A": "The shortest distance between an atom of the substrate and one of the film.", "interface_dipole_eV": "How far joining raises the film's levels against the substrate's, from where a common vacuum level puts them."}, "search": ["the learned potential PET-MAD, with D3's dispersion, relaxed 32 placings, and has a work of separation of 2.37 J/m² for this one, against its own bare slabs", "SiO₂ ends, before relaxing and in one cell of its face, in O, O at 0.7 Å, Si₂ at 1.2 Å, O at 1.7 Å (the cut goes through a plane of O₂, and leaves it partly filled, with O)", "BaAg₂ ends, before relaxing and in one cell of its face, in BaAg, Ag at 1.1 Å, Ag at 2.3 Å"], "other_endings": [], "bonding": "shortest distance across 2.47 Å (Ba–O, the film's atom first); contacts within 1.17 times their covalent radii and 0.7 Å of both atoms' shortest: Ba–O 14.0 per nm² at 2.47–3.12 Å, Ag–Si 2.8 per nm² at 2.48–2.79 Å, Ba–Si 2.1 per nm² at 3.16–3.28 Å", "structure": {"cell_A": [[9.771, 0.0, 0.0], [0.0, 14.596, 0.0], [0.0, 0.0, 43.2]], "symbols": "O O Si Si O O O O Si Si O O O O Si Si O O O O Si Si O O O O Si Si O O O O Si Si O O O O Si Si O O O O Si Si O O O O Si Si O O O O Si Si O O O O Si Si O O O O Si Si O O O O Si Si O O O O Si Si O O O O Si Si O O O O Si Si O O O O Si Si O O O O Si Si O O O O Si Si O O O O Si Si O O O O Si Si O O O O Si Si O O O O Si Si O O O O Si Si O O O O Si Si O O O O Si Si O O O O Si Si O O O O Si Si O O O O Si Si O O O O Si Si O O O O Si Si O O O O Si Si O O Ba Ag Ag Ag Ag Ba Ba Ag Ag Ag Ag Ba Ba Ag Ag Ag Ag Ba Ba Ag Ag Ag Ag Ba Ba Ag Ag Ag Ag Ba Ba Ag Ag Ag Ag Ba Ba Ag Ag Ag Ag Ba Ba Ag Ag Ag Ag Ba Ba Ag Ag Ag Ag Ba Ba Ag Ag Ag Ag Ba", "substrate_atoms": 192, "positions_from_the_learned_potential_A": [[4.09, 0.76, 6.57], [1.07, 2.74, 7.25], [9.6, 1.63, 7.63], [2.17, 3.28, 8.21], [3.63, 2.75, 8.36], [1.86, 4.59, 9.03], [0.54, 1.02, 9.01], [3.74, 6.36, 9.69], [2.49, 5.53, 10.24], [4.93, 7.34, 10.2], [1.29, 6.47, 10.73], [4.36, 0.91, 11.44], [2.97, 4.55, 11.43], [1.22, 2.74, 12.14], [4.89, 1.82, 12.66], [2.44, 3.65, 12.66], [3.66, 2.74, 13.19], [1.92, 4.56, 13.88], [0.53, 0.91, 13.88], [3.66, 6.39, 14.58], [2.44, 5.47, 15.11], [0.0, 0.0, 15.11], [1.22, 6.39, 15.63], [4.36, 0.91, 16.33], [2.97, 4.56, 16.33], [1.22, 2.74, 17.02], [4.89, 1.82, 17.55], [2.44, 3.65, 17.55], [3.66, 2.74, 18.08], [1.92, 4.56, 18.77], [0.53, 0.91, 18.77], [3.66, 6.39, 19.46], [2.44, 5.47, 19.99], [0.0, 0.0, 19.99], [1.23, 6.39, 20.53], [4.34, 0.85, 21.28], [3.01, 4.52, 21.16], [1.3, 2.64, 21.93], [4.88, 1.78, 22.46], [2.45, 3.67, 22.38], [3.74, 2.84, 22.98], [1.88, 4.65, 23.52], [0.47, 1.07, 23.87], [3.45, 6.6, 24.48], [2.33, 5.5, 24.85], [9.58, 0.05, 25.01], [0.93, 6.17, 25.35], [2.77, 4.42, 25.94], [4.09, 8.05, 6.57], [1.07, 10.04, 7.25], [9.6, 8.93, 7.63], [2.17, 10.58, 8.21], [3.63, 10.05, 8.36], [1.86, 11.89, 9.03], [0.54, 8.31, 9.01], [3.74, 13.66, 9.69], [2.49, 12.82, 10.24], [4.93, 0.05, 10.2], [1.29, 13.77, 10.73], [4.36, 8.21, 11.44], [2.97, 11.85, 11.43], [1.22, 10.03, 12.14], [4.89, 9.12, 12.66], [2.44, 10.95, 12.66], [3.66, 10.03, 13.19], [1.92, 11.86, 13.88], [0.53, 8.21, 13.88], [3.66, 13.68, 14.58], [2.44, 12.77, 15.11], [0.0, 7.3, 15.11], [1.22, 13.68, 15.63], [4.36, 8.21, 16.33], [2.97, 11.86, 16.33], [1.22, 10.03, 17.02], [4.89, 9.12, 17.55], [2.44, 10.95, 17.55], [3.66, 10.03, 18.08], [1.92, 11.86, 18.77], [0.53, 8.21, 18.77], [3.66, 13.68, 19.46], [2.44, 12.77, 19.99], [0.0, 7.3, 19.99], [1.22, 13.67, 20.54], [4.41, 8.13, 21.32], [3.02, 11.78, 21.13], [1.47, 9.7, 21.89], [5.0, 9.01, 22.52], [2.55, 10.82, 22.31], [3.89, 10.13, 22.97], [1.84, 11.69, 23.46], [0.49, 8.32, 23.92], [3.4, 13.75, 24.19], [2.27, 12.69, 24.67], [9.56, 7.33, 25.06], [0.82, 13.33, 25.03], [2.73, 11.74, 25.88], [8.97, 0.76, 6.57], [5.95, 2.74, 7.25], [4.72, 1.63, 7.63], [7.06, 3.28, 8.21], [8.51, 2.75, 8.36], [6.75, 4.59, 9.03], [5.43, 1.02, 9.01], [8.63, 6.36, 9.69], [7.38, 5.53, 10.24], [0.04, 7.34, 10.2], [6.18, 6.47, 10.73], [9.24, 0.91, 11.44], [7.85, 4.55, 11.43], [6.11, 2.74, 12.14], [9.77, 1.82, 12.66], [7.33, 3.65, 12.66], [8.55, 2.74, 13.19], [6.8, 4.56, 13.88], [5.41, 0.91, 13.88], [8.55, 6.39, 14.58], [7.33, 5.47, 15.11], [4.89, 0.0, 15.11], [6.11, 6.39, 15.63], [9.24, 0.91, 16.33], [7.86, 4.56, 16.33], [6.11, 2.74, 17.02], [9.77, 1.82, 17.55], [7.33, 3.65, 17.55], [8.55, 2.74, 18.08], [6.8, 4.56, 18.77], [5.41, 0.91, 18.77], [8.55, 6.39, 19.46], [7.33, 5.47, 19.99], [4.89, 0.0, 19.99], [6.11, 6.38, 20.53], [9.28, 0.87, 21.29], [7.88, 4.5, 21.16], [6.19, 2.56, 21.95], [0.03, 1.81, 22.48], [7.35, 3.6, 22.37], [8.62, 2.8, 22.98], [6.7, 4.57, 23.49], [5.24, 1.01, 23.86], [8.34, 6.57, 24.24], [7.28, 5.46, 24.76], [4.59, 14.58, 24.99], [5.89, 6.12, 25.3], [7.8, 4.43, 25.83], [8.97, 8.05, 6.57], [5.95, 10.04, 7.25], [4.72, 8.93, 7.63], [7.06, 10.58, 8.21], [8.51, 10.05, 8.36], [6.75, 11.89, 9.03], [5.43, 8.31, 9.01], [8.63, 13.66, 9.69], [7.38, 12.82, 10.24], [0.04, 0.05, 10.2], [6.18, 13.77, 10.73], [9.24, 8.21, 11.44], [7.85, 11.85, 11.43], [6.11, 10.03, 12.14], [9.77, 9.12, 12.66], [7.33, 10.95, 12.66], [8.55, 10.03, 13.19], [6.8, 11.86, 13.88], [5.41, 8.21, 13.88], [8.55, 13.68, 14.58], [7.33, 12.77, 15.11], [4.89, 7.3, 15.11], [6.11, 13.68, 15.63], [9.24, 8.21, 16.33], [7.86, 11.86, 16.33], [6.11, 10.03, 17.02], [9.77, 9.12, 17.55], [7.33, 10.95, 17.55], [8.55, 10.03, 18.08], [6.8, 11.86, 18.77], [5.41, 8.21, 18.77], [8.55, 13.68, 19.46], [7.33, 12.77, 19.99], [4.89, 7.3, 19.99], [6.11, 13.69, 20.54], [9.27, 8.13, 21.31], [7.88, 11.79, 21.15], [6.34, 9.74, 21.99], [0.12, 9.03, 22.49], [7.45, 10.84, 22.35], [8.79, 10.15, 22.95], [6.77, 11.76, 23.52], [5.33, 8.33, 23.97], [8.23, 14.02, 24.21], [7.25, 12.82, 24.65], [4.76, 7.31, 25.2], [5.81, 13.43, 25.2], [7.79, 12.01, 25.92], [1.58, 8.22, 36.63], [3.96, 10.84, 36.17], [5.22, 8.5, 35.53], [3.46, 6.62, 34.27], [0.86, 7.27, 33.25], [3.2, 9.85, 33.14], [3.19, 6.52, 30.76], [5.57, 8.96, 30.76], [3.17, 9.88, 29.3], [1.69, 7.83, 28.08], [4.56, 7.92, 27.68], [4.97, 10.66, 25.65], [3.54, 14.06, 36.63], [5.92, 2.08, 36.17], [7.17, 14.33, 35.53], [5.42, 12.46, 34.27], [2.81, 13.11, 33.25], [5.15, 1.09, 33.14], [5.38, 12.15, 30.72], [7.64, 0.29, 30.84], [4.89, 0.66, 29.83], [3.73, 0.44, 27.3], [2.58, 12.78, 28.44], [7.11, 13.98, 27.6], [5.49, 5.3, 36.63], [7.87, 7.92, 36.17], [9.13, 5.58, 35.53], [7.37, 3.7, 34.27], [4.77, 4.35, 33.25], [7.11, 6.93, 33.14], [7.44, 3.92, 30.91], [9.63, 6.24, 29.64], [6.95, 7.03, 29.34], [5.13, 5.12, 28.61], [6.19, 2.56, 28.43], [0.25, 3.48, 26.27], [7.45, 11.14, 36.63], [0.05, 13.76, 36.17], [1.31, 11.42, 35.53], [9.33, 9.54, 34.27], [6.72, 10.19, 33.25], [9.06, 12.77, 33.14], [9.32, 9.4, 30.61], [1.92, 11.82, 30.9], [9.42, 12.82, 29.6], [6.82, 9.71, 28.35], [8.76, 7.82, 27.38], [0.21, 10.7, 26.12], [9.4, 2.38, 36.63], [2.01, 5.0, 36.17], [3.27, 2.66, 35.53], [1.51, 0.78, 34.27], [8.68, 1.43, 33.25], [1.25, 4.01, 33.14], [1.68, 0.6, 30.73], [3.93, 3.27, 30.5], [1.18, 3.79, 29.76], [8.95, 1.89, 28.94], [0.76, 0.13, 27.49], [5.02, 3.4, 25.55]], "relaxed_positions_A": [[4.09, 0.76, 6.57], [1.07, 2.74, 7.25], [9.6, 1.63, 7.63], [2.17, 3.28, 8.21], [3.63, 2.75, 8.36], [1.86, 4.59, 9.03], [0.54, 1.02, 9.01], [3.74, 6.36, 9.69], [2.49, 5.53, 10.24], [4.93, 7.34, 10.2], [1.29, 6.47, 10.73], [4.36, 0.91, 11.44], [2.97, 4.55, 11.43], [1.22, 2.74, 12.14], [4.89, 1.82, 12.66], [2.44, 3.65, 12.66], [3.66, 2.74, 13.19], [1.92, 4.56, 13.88], [0.53, 0.91, 13.88], [3.66, 6.39, 14.58], [2.44, 5.47, 15.11], [0.0, 0.0, 15.11], [1.22, 6.39, 15.63], [4.36, 0.91, 16.33], [2.97, 4.56, 16.33], [1.22, 2.74, 17.02], [4.89, 1.82, 17.55], [2.44, 3.65, 17.55], [3.66, 2.74, 18.08], [1.92, 4.56, 18.77], [0.53, 0.91, 18.77], [3.66, 6.39, 19.46], [2.44, 5.47, 19.99], [0.0, 0.0, 19.99], [1.22, 6.38, 20.52], [4.34, 0.88, 21.25], [3.02, 4.51, 21.14], [1.31, 2.65, 21.92], [4.88, 1.79, 22.46], [2.47, 3.68, 22.39], [3.75, 2.85, 22.97], [1.88, 4.7, 23.48], [0.52, 1.0, 23.8], [3.4, 6.62, 24.53], [2.28, 5.49, 24.86], [9.59, 0.06, 25.01], [0.87, 6.14, 25.36], [2.72, 4.37, 25.9], [4.09, 8.05, 6.57], [1.07, 10.04, 7.25], [9.6, 8.93, 7.63], [2.17, 10.58, 8.21], [3.63, 10.05, 8.36], [1.86, 11.89, 9.03], [0.54, 8.31, 9.01], [3.74, 13.66, 9.69], [2.49, 12.82, 10.24], [4.93, 0.05, 10.2], [1.29, 13.77, 10.73], [4.36, 8.21, 11.44], [2.97, 11.85, 11.43], [1.22, 10.03, 12.14], [4.89, 9.12, 12.66], [2.44, 10.95, 12.66], [3.66, 10.03, 13.19], [1.92, 11.86, 13.88], [0.53, 8.21, 13.88], [3.66, 13.68, 14.58], [2.44, 12.77, 15.11], [0.0, 7.3, 15.11], [1.22, 13.68, 15.63], [4.36, 8.21, 16.33], [2.97, 11.86, 16.33], [1.22, 10.03, 17.02], [4.89, 9.12, 17.55], [2.44, 10.95, 17.55], [3.66, 10.03, 18.08], [1.92, 11.86, 18.77], [0.53, 8.21, 18.77], [3.66, 13.68, 19.46], [2.44, 12.77, 19.99], [0.0, 7.3, 19.99], [1.22, 13.67, 20.52], [4.4, 8.14, 21.3], [3.02, 11.76, 21.1], [1.45, 9.72, 21.87], [4.97, 9.02, 22.53], [2.52, 10.84, 22.32], [3.85, 10.14, 22.95], [1.81, 11.78, 23.4], [0.49, 8.23, 23.84], [3.42, 13.72, 24.2], [2.27, 12.68, 24.67], [9.53, 7.35, 25.07], [0.87, 13.36, 25.12], [2.73, 11.67, 25.83], [8.97, 0.76, 6.57], [5.95, 2.74, 7.25], [4.72, 1.63, 7.63], [7.06, 3.28, 8.21], [8.51, 2.75, 8.36], [6.75, 4.59, 9.03], [5.43, 1.02, 9.01], [8.63, 6.36, 9.69], [7.38, 5.53, 10.24], [0.04, 7.34, 10.2], [6.18, 6.47, 10.73], [9.24, 0.91, 11.44], [7.85, 4.55, 11.43], [6.11, 2.74, 12.14], [9.77, 1.82, 12.66], [7.33, 3.65, 12.66], [8.55, 2.74, 13.19], [6.8, 4.56, 13.88], [5.41, 0.91, 13.88], [8.55, 6.39, 14.58], [7.33, 5.47, 15.11], [4.89, 0.0, 15.11], [6.11, 6.39, 15.63], [9.24, 0.91, 16.33], [7.86, 4.56, 16.33], [6.11, 2.74, 17.02], [9.77, 1.82, 17.55], [7.33, 3.65, 17.55], [8.55, 2.74, 18.08], [6.8, 4.56, 18.77], [5.41, 0.91, 18.77], [8.55, 6.39, 19.46], [7.33, 5.47, 19.99], [4.89, 0.0, 19.99], [6.11, 6.38, 20.52], [9.28, 0.89, 21.25], [7.88, 4.49, 21.14], [6.2, 2.56, 21.92], [0.05, 1.8, 22.48], [7.36, 3.59, 22.37], [8.63, 2.79, 22.96], [6.71, 4.55, 23.48], [5.24, 0.99, 23.83], [8.3, 6.57, 24.25], [7.25, 5.46, 24.76], [4.59, 14.59, 25.0], [5.83, 6.09, 25.26], [7.74, 4.41, 25.84], [8.97, 8.05, 6.57], [5.95, 10.04, 7.25], [4.72, 8.93, 7.63], [7.06, 10.58, 8.21], [8.51, 10.05, 8.36], [6.75, 11.89, 9.03], [5.43, 8.31, 9.01], [8.63, 13.66, 9.69], [7.38, 12.82, 10.24], [0.04, 0.05, 10.2], [6.18, 13.77, 10.73], [9.24, 8.21, 11.44], [7.85, 11.85, 11.43], [6.11, 10.03, 12.14], [9.77, 9.12, 12.66], [7.33, 10.95, 12.66], [8.55, 10.03, 13.19], [6.8, 11.86, 13.88], [5.41, 8.21, 13.88], [8.55, 13.68, 14.58], [7.33, 12.77, 15.11], [4.89, 7.3, 15.11], [6.11, 13.68, 15.63], [9.24, 8.21, 16.33], [7.86, 11.86, 16.33], [6.11, 10.03, 17.02], [9.77, 9.12, 17.55], [7.33, 10.95, 17.55], [8.55, 10.03, 18.08], [6.8, 11.86, 18.77], [5.41, 8.21, 18.77], [8.55, 13.68, 19.46], [7.33, 12.77, 19.99], [4.89, 7.3, 19.99], [6.11, 13.69, 20.53], [9.26, 8.15, 21.27], [7.85, 11.8, 21.16], [6.31, 9.76, 21.98], [0.11, 9.02, 22.49], [7.44, 10.84, 22.38], [8.77, 10.13, 22.93], [6.78, 11.75, 23.56], [5.29, 8.3, 23.95], [8.29, 13.97, 24.15], [7.27, 12.83, 24.68], [4.73, 7.32, 25.22], [5.84, 13.48, 25.21], [7.8, 12.04, 25.97], [1.62, 8.22, 36.72], [4.0, 10.84, 36.27], [5.26, 8.5, 35.62], [3.5, 6.62, 34.37], [0.9, 7.27, 33.35], [3.24, 9.85, 33.23], [3.22, 6.51, 30.77], [5.62, 8.93, 30.9], [3.37, 9.94, 29.32], [1.72, 7.96, 28.17], [4.62, 7.88, 27.71], [5.02, 10.67, 25.8], [3.58, 14.06, 36.72], [5.96, 2.08, 36.27], [7.22, 14.34, 35.62], [5.46, 12.46, 34.37], [2.85, 13.11, 33.35], [5.2, 1.09, 33.23], [5.47, 12.14, 30.88], [7.65, 0.32, 30.92], [4.76, 0.54, 29.89], [3.79, 0.55, 27.28], [2.87, 12.92, 28.6], [7.08, 13.94, 27.7], [5.53, 5.3, 36.72], [7.91, 7.92, 36.27], [9.17, 5.58, 35.62], [7.41, 3.7, 34.37], [4.81, 4.35, 33.35], [7.15, 6.93, 33.23], [7.48, 3.94, 30.96], [9.66, 6.25, 29.59], [6.98, 7.08, 29.36], [5.23, 5.1, 28.65], [6.13, 2.46, 28.61], [0.2, 3.48, 26.35], [7.49, 11.14, 36.72], [0.1, 13.76, 36.27], [1.35, 11.42, 35.62], [9.37, 9.54, 34.37], [6.76, 10.19, 33.35], [9.1, 12.77, 33.23], [9.37, 9.38, 30.72], [1.97, 11.83, 30.93], [9.45, 12.88, 29.68], [6.8, 9.74, 28.51], [8.78, 7.95, 27.37], [0.29, 10.95, 26.64], [9.44, 2.38, 36.72], [2.05, 5.0, 36.27], [3.31, 2.66, 35.62], [1.55, 0.78, 34.37], [8.72, 1.43, 33.35], [1.29, 4.01, 33.23], [1.64, 0.61, 30.85], [3.97, 3.24, 30.52], [1.21, 3.79, 29.79], [8.94, 1.88, 28.99], [0.78, 0.06, 27.63], [5.03, 3.41, 25.68]], "largest_force_eV_per_A": 0.045}, "notes_on_the_results": {"warnings": ["Alone, the slab of SiO₂ has states deep in its gap, as a face that isn't fully reconstructed does. Its bare levels, the dipole and the work may therefore be far from a real surface's, and so may the line-up where the crystals hardly bond.", "The joined cell has rearranged, moving an atom of Ag in BaAg₂ by 3.0 Å, and another search could end elsewhere.", "The crystals have begun to react or mix, and the values include that. These atoms have lost at least half of their shortest bonds to their own crystal, and are bonded to the other: 3 Ba of BaAg₂ (from Ag to O).", "Alone, the slab of SiO₂ has rearranged, moving an atom of O by 2.1 Å. Its bare levels are that slab's, and the work is measured against it.", "In the joined cell, through much of the slab of BaAg₂, some distances between neighbours have changed by about 0.4 Å beyond any strain, so it may no longer have the structure that is named.", "The method joins the film to the table's slab again only where under 0.5 J/m² of work is left, so this joined cell is the search's own, and may not be the lowest. A lower one would have a higher work, and could have another line-up and dipole.", "The comparison with measurements had each search's own bare slabs and joined cell, so it doesn't test a work that is found this way."]}, "run_times": ["structure search with the learned potential PET-MAD and D3 (252 atoms): 639 s on 16 vCPUs (Intel Xeon).", "r²SCAN+rVV10 potentials and edges of a bulk crystal in our DFT code (6 atoms): 6 s on 16 vCPUs (AMD EPYC).", "HSE06 band edges of a bulk crystal in our DFT code (6 atoms): 8 s on 16 vCPUs (AMD EPYC).", "r²SCAN+rVV10 relaxation of a slab in our DFT code, 2 runs (192 to 252 atoms): 279 to 1,736 s each on 16 vCPUs (Intel Xeon).", "r²SCAN+rVV10 single point of a slab in our DFT code, 2 runs (192 to 252 atoms): 358 to 931 s each on 16 vCPUs (Intel Xeon).", "r²SCAN+rVV10 relaxation of a slab in our DFT code (60 atoms): 212 s on 16 vCPUs (Intel Xeon).", "r²SCAN+rVV10 single point of a slab in our DFT code (60 atoms): 246 s on 16 vCPUs (Intel Xeon).", "r²SCAN+rVV10 single point of the table's slab in our DFT code (192 atoms): 247 s on 16 vCPUs (Intel Xeon).", "HSE06 band edges of SiO₂, at listed points and over the zone, in our DFT code (6 atoms): 9 s on 16 vCPUs (AMD EPYC)."]}